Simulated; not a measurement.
{"property": "segregation of a dopant, solute or vacancy to a planar fault", "host": "TaSi2", "host_structure": "C40", "fault": "stacking fault on (0 0 0 1), with a shift of 1/6[2 -1 -1 0]", "guest": "Sb on a site of Si", "series": ["Guests on sites of Si at the stacking fault on (0 0 0 1), with a shift of 1/6[2 -1 -1 0] in C40 TaSi2"], "definition": "A segregation energy is that of the cell with the guest at a site, less that with it at the reference, 12.1 Å from the fault's middle. A negative one means that the fault binds the guest.", "method": "r²SCAN, with plane waves and PAW, in a fixed periodic cell of 144 sites, in which the faults lie 26 Å apart and the guest 9.6 Å from its images. The learned potential PET-MAD, which knows no charge, relaxed 15 starts, with the guest or its neighbours pushed off each site. r²SCAN relaxed every atom, from each ideal site, keeping each start's symmetry. The plane waves faded out smoothly about a cutoff of 330 eV, with Gaussian smearing of 0.2 eV, and energies are taken to zero width. It was relaxed on 3×3×1 k-points, and its energy is on 8×8×2. The DFT code's search for lower electronic states ran on each final structure, on the coarser mesh, and included magnetic ones. PBEsol and RPBE repeated the main sites as single points on r²SCAN's structures, at 300 and 300 eV. The structures were scaled by 0.998 for PBEsol and 1.011 for RPBE, which brings the pure host to that functional's own volume. There is no spin–orbit coupling, and no vibration or temperature. Neighbours are listed out to 3.11 Å, or to 1.22 times the nearest one's distance if that is more.", "known_errors": "These segregation energies haven't been checked against measurements. Wider or longer cells, or denser k-meshes, moved the energies of ten substitutional solutes in nonmagnetic elemental metals by 0.005 eV (5%) on average, and at most by 0.02. Larger cells weren't tried in compounds. A search with three times the starts and no symmetry changed one of 13 cases drawn at random, none of them an interstitial, by over 0.01 eV. That was Ni in TiN, by 0.06, which can leave its site in several directions. A metal's expansion is an estimate, corrected by the finer mesh's stress and a guessed stiffness, and can differ by 0.05 Å from its relaxed structure's.", "segregation_energy_on_the_site_nearest_the_fault's_middle_eV": {"r2SCAN": -0.221, "PBEsol": -0.204, "RPBE": -0.208}, "agreement": "The methods agree on the sign. They span 0.017, or 8% of their mean size.", "lowest_site_near_the_fault": {"height_ang": 1.13, "segregation_energy_eV": {"r2SCAN": -0.53, "PBEsol": -0.481, "RPBE": -0.498}}, "sites": [{"height_ang": -1.11, "segregation_energy_eV": {"r2SCAN": -0.221, "PBEsol": -0.204, "RPBE": -0.208}, "r2SCAN": {"without_the_guest": {"neighbours_ang": "2 Si at 2.553, 1 Si at 2.600, 1 Ta at 2.623, 1 Ta at 2.635, 1 Ta at 2.698, 1 Ta at 2.718, 1 Si at 2.848, 1 Ta at 2.861, 1 Si at 2.885", "bader_charge_e": -0.46}, "neighbours_ang": "1 Si at 2.694, 1 Ta at 2.700, 1 Si at 2.709, 1 Ta at 2.710, 1 Si at 2.721, 1 Ta at 2.766, 1 Ta at 2.774, 1 Ta at 2.871, 1 Si at 2.903, 1 Si at 2.924, 1 Si at 3.252, 1 Si at 3.257, 1 Si at 3.279", "move_off_the_site_ang": 0.02, "bader_charge_e": -0.42, "segregation_on_the_coarser_mesh_eV": -0.219}}, {"height_ang": 1.13, "segregation_energy_eV": {"r2SCAN": -0.53, "PBEsol": -0.481, "RPBE": -0.498}, "r2SCAN": {"without_the_guest": {"neighbours_ang": "2 Si at 2.601, 1 Ta at 2.662, 1 Ta at 2.677, 1 Si at 2.707, 2 Ta at 2.745, 2 Si at 2.784, 1 Ta at 2.783", "bader_charge_e": -0.48}, "neighbours_ang": "1 Si at 2.731, 1 Si at 2.736, 1 Ta at 2.737, 1 Ta at 2.753, 1 Ta at 2.768, 1 Ta at 2.807, 1 Si at 2.809, 1 Ta at 2.834, 2 Si at 2.864, 1 Si at 3.236, 1 Si at 3.241, 1 Si at 3.323", "move_off_the_site_ang": 0.02, "bader_charge_e": -0.44, "segregation_on_the_coarser_mesh_eV": -0.523}}, {"height_ang": -3.31, "segregation_energy_eV": {"r2SCAN": 0.014}, "r2SCAN": {"without_the_guest": {"neighbours_ang": "1 Si at 2.538, 1 Si at 2.553, 1 Si at 2.574, 1 Ta at 2.582, 1 Ta at 2.606, 2 Ta at 2.713, 1 Ta at 2.849, 1 Si at 2.850, 1 Si at 2.858", "bader_charge_e": -0.48}, "neighbours_ang": "1 Ta at 2.666, 1 Ta at 2.687, 1 Si at 2.689, 1 Si at 2.696, 1 Si at 2.718, 2 Ta at 2.768, 1 Ta at 2.867, 2 Si at 2.905, 1 Si at 3.170, 1 Si at 3.248", "move_off_the_site_ang": 0.02, "bader_charge_e": -0.45, "segregation_on_the_coarser_mesh_eV": 0.007}}, {"height_ang": -12.06, "segregation_energy_eV": {"r2SCAN": 0.0}, "r2SCAN": {"without_the_guest": {"neighbours_ang": "2 Si at 2.549, 2 Ta at 2.604, 1 Si at 2.622, 2 Ta at 2.724, 1 Ta at 2.825, 2 Si at 2.828", "bader_charge_e": -0.47}, "neighbours_ang": "2 Ta at 2.686, 2 Si at 2.696, 1 Si at 2.758, 2 Ta at 2.778, 1 Ta at 2.849, 2 Si at 2.884, 2 Si at 3.183", "move_off_the_site_ang": 0.02, "bader_charge_e": -0.44, "segregation_on_the_coarser_mesh_eV": -0.002}}, {"height_ang": 12.11, "role": "the reference", "stands_at_eV": 0.0, "r2SCAN": {"without_the_guest": {"neighbours_ang": "2 Si at 2.550, 2 Ta at 2.604, 1 Si at 2.623, 2 Ta at 2.724, 1 Ta at 2.825, 2 Si at 2.827", "bader_charge_e": -0.47}, "neighbours_ang": "2 Ta at 2.686, 2 Si at 2.696, 1 Si at 2.758, 2 Ta at 2.778, 1 Ta at 2.848, 2 Si at 2.883, 2 Si at 3.183", "move_off_the_site_ang": 0.02, "bader_charge_e": -0.44}}], "change_in_the_fault's_energy_for_each_percent_of_those_sites_mJ_per_m2": {"about": "It's an estimate for dilute guests spread at random, with no segregation. One part sums the energies on the 3 atomic planes of Si nearest the fault, and is uncertain by about 0.2, from the reference alone. The other is from the fault's own stress, as each per cent changes the lattice by +0.139%, taken as alike along all axes.", "r2SCAN": -4.6, "its_parts": {"from_the_sites": -12.0, "from_the_lattice": 7.3}}, "relaxation_volume_at_the_reference_from_the_cell's_pressure_r2SCAN_ang3": 9.0, "clean_fault_r2SCAN": {"energy_mJ_per_m2": 368, "expansion_along_the_normal_ang": 0.12, "volume_for_each_site_ang3": 14.46}, "perfect_crystal_r2SCAN": {"space_group": "P6_222 (180)", "unstrained_cell_to_which_the_indices_refer": {"a_ang": 4.776, "b_ang": 4.776, "c_ang": 6.558, "alpha": 90.0, "beta": 90.0, "gamma": 120.0}, "bulk_modulus_at_fixed_shape_and_sites_GPa": 196}, "structures_r2SCAN": {"about": "The atoms are those nearest the guest, in Å from it, with z along the fault's normal.", "cell_ang": [[9.552, 0.0, 0.0], [-4.776, 8.273, 0.0], [-1.194, 2.068, 26.35]], "at_a_height_of_-1.11_ang": ["Sb 0.000 0.000 0.000", "Si -1.273 -0.555 -2.309", "Ta 1.227 0.795 -2.270", "Si 0.017 -2.709 -0.006", "Ta -1.219 0.783 2.290", "Si 1.255 -0.620 2.333", "Ta -2.421 -1.335 -0.063", "Ta 2.429 -1.339 -0.051", "Ta 0.001 2.871 -0.059", "Si -2.422 1.599 0.014", "Si 2.448 1.598 -0.029", "Si -1.201 -2.020 2.248", "Si -1.195 2.062 -2.221", "Si 1.210 -2.086 -2.221", "Si 1.201 2.132 2.252", "Ta -1.194 -3.362 -2.211", "Ta 1.200 -3.367 2.230", "Si 3.588 -0.516 -2.217", "Si -3.582 -0.589 2.244", "Ta -3.577 0.769 -2.202", "Ta 3.581 0.766 2.221", "Si -1.193 3.551 2.247", "Si 1.198 3.619 -2.221", "Si -0.020 0.005 4.485", "Ta 0.006 -1.301 -4.408", "Si -0.065 1.431 -4.418", "Si 3.594 -2.016 2.252"], "at_the_reference": ["Sb 0.000 0.000 0.000", "Ta 1.270 0.695 -2.261", "Ta 0.032 -1.446 2.263", "Si -0.027 1.415 2.294", "Si -1.239 -0.683 -2.295", "Si -2.388 1.380 0.000", "Ta -2.391 -1.413 -0.005", "Ta 0.028 2.778 0.005", "Ta 2.467 -1.424 -0.001", "Si 0.107 -2.881 0.025", "Si 2.549 1.349 -0.025", "Si -2.301 0.002 2.199", "Si -1.152 1.992 -2.201", "Si 2.497 0.005 2.200", "Si 1.245 -2.165 -2.202", "Ta -3.541 0.667 -2.202", "Ta -2.348 2.734 2.203", "Ta -1.154 -3.462 -2.192", "Ta 2.420 2.731 2.193", "Si 2.365 -2.818 2.204", "Si 3.623 -0.639 -2.206", "Si -2.411 -2.819 2.195", "Si 1.236 3.498 -2.196", "Si -1.162 -0.643 4.398", "Si -0.021 1.325 -4.403", "Ta 1.235 0.657 4.394", "Ta 0.049 -1.399 -4.395", "Si 0.101 4.164 2.200"]}, "run_times": ["r²SCAN relaxation of the perfect crystal, in the DFT code (9 atoms): 55 s on 8 vCPUs (AMD EPYC).", "a search of a boundary's structures on the learned potential PET-MAD (36 atoms): 29 s on 16 vCPUs (AMD EPYC).", "r²SCAN relaxation of a fault, with single points of it and of the perfect crystal, in the DFT code (36 atoms): 494 s on 16 vCPUs (AMD EPYC).", "a search of a guest's sites and forms on the learned potential PET-MAD (144 atoms): 54 s on 16 vCPUs (AMD EPYC).", "r²SCAN runs of the wide cell without a guest, in the DFT code, 2 runs (144 atoms): 695 to 1,024 s each on 16 vCPUs (Intel Xeon, Intel Xeon Platinum 8488C).", "r²SCAN relaxation and single point of a guest at one site, in the DFT code, 5 runs (144 atoms): 860 to 2,837 s each on 16 vCPUs (AMD EPYC, AMD EPYC 9755, Intel Xeon).", "PBEsol search for the perfect crystal's volume, in the DFT code (9 atoms): 19 s on 8 vCPUs (AMD EPYC).", "PBEsol single points on r²SCAN's structures, in the DFT code, 3 runs (144 atoms): 720 to 1,239 s each on 16 vCPUs (AMD EPYC 9755).", "RPBE search for the perfect crystal's volume, in the DFT code (9 atoms): 19 s on 8 vCPUs (AMD EPYC).", "RPBE single points on r²SCAN's structures, in the DFT code, 3 runs (144 atoms): 765 to 1,334 s each on 16 vCPUs (Intel Xeon 6975P-C, Intel Xeon Platinum 8259CL, Intel Xeon Platinum 8488C)."]}